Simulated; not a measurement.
{"material": "amorphous Si₈₃Sr₁₇ oxynitride with 19% N", "family": "silicate, aluminate and oxynitride glasses", "design": {"Al": 0, "Mg": 0, "Sr": 17, "La": 0, "Y": 0, "Sc": 0, "Ta": 0, "Ti": 0, "nitrogen": 19}, "nominal_atomic_percent": {"Si": 31.07, "Sr": 6.36, "O": 50.68, "N": 11.89}, "method": "One small cell of this glass, which a learned potential quenched from the melt. r²SCAN in the DFT code relaxed the atoms without spin, in a cell whose volume the potential had set, and HSE06 was run on the result. A gap lies between a cell's highest filled and lowest empty levels at Γ, so tail and defect states count. The formation energy is from the elements' crystals and O₂ and N₂ molecules, with no correction. The quench is many orders of magnitude faster than any real melt's, and the glass has no hydrogen or pores, so a deposited film may be denser or lighter. This composition may crystallise, unmix or lose nitrogen when it is really melted.", "check_against_measurements": "None of these values has been checked against measurements.", "atoms_in_the_cell": {"N": 10, "O": 42, "Si": 26, "Sr": 5}, "shows_crystalline_order": false, "formation_energy_ev_per_atom": -2.587, "r2scan_gap_ev": 3.726, "hse06_gap_ev": 4.648, "relaxation": {"converged": true, "steps": 8, "energy_change_ev": -0.161, "largest_force_left_ev_per_angstrom": 0.061}, "structure_from_the_learned_potential": {"cubic_cell_side_angstrom": 10.524, "positions_angstrom": {"N": [[2.58, 3.15, 5.048], [9.948, 7.636, 0.299], [6.893, 3.229, 5.954], [1.81, 6.133, 4.288], [0.775, 0.921, 4.802], [4.459, 1.789, 6.685], [5.063, 2.747, 3.971], [6.4, 0.476, 5.068], [4.695, 4.992, 5.459], [3.501, 4.716, 2.664]], "O": [[5.623, 2.303, 9.195], [2.104, 1.975, 2.765], [7.683, 3.839, 10.011], [5.781, 7.796, 9.662], [10.316, 10.277, 7.085], [1.318, 6.037, 1.535], [0.865, 8.157, 5.924], [6.789, 4.707, 3.64], [3.159, 8.481, 4.817], [4.834, 5.849, 8.154], [8.649, 4.363, 7.542], [10.122, 7.833, 8.178], [0.208, 3.445, 3.685], [7.407, 1.263, 0.305], [3.15, 7.46, 9.531], [3.432, 1.162, 8.984], [5.67, 3.705, 1.465], [2.752, 6.563, 6.747], [3.059, 4.042, 7.514], [8.264, 6.267, 9.276], [3.95, 1.0, 1.131], [3.417, 7.425, 2.429], [3.271, 3.406, 0.161], [6.477, 8.181, 7.112], [7.556, 2.374, 2.648], [7.973, 8.925, 9.168], [1.572, 1.832, 7.195], [7.316, 6.109, 5.688], [10.071, 7.47, 3.041], [9.293, 5.359, 1.823], [4.885, 9.572, 3.122], [9.58, 0.955, 1.806], [6.764, 8.368, 4.398], [1.684, 1.189, 0.44], [8.848, 8.294, 5.922], [7.935, 1.918, 8.267], [10.272, 4.435, 9.665], [2.319, 9.813, 2.569], [7.365, 10.229, 2.588], [9.558, 2.207, 6.364], [4.674, 5.674, 0.276], [5.67, 10.28, 8.453]], "Si": [[6.321, 9.894, 3.87], [2.893, 2.633, 6.646], [9.063, 7.738, 9.465], [8.805, 4.709, 9.124], [7.295, 7.764, 5.796], [2.488, 0.731, 1.851], [6.444, 8.856, 8.592], [7.167, 2.307, 9.637], [0.301, 1.159, 6.365], [2.449, 6.117, 2.767], [4.881, 1.175, 8.237], [10.168, 8.706, 6.804], [3.154, 1.78, 10.422], [5.708, 1.918, 5.413], [10.241, 6.692, 1.636], [6.413, 4.781, 5.286], [3.837, 3.965, 4.234], [3.865, 5.362, 6.936], [7.992, 1.021, 1.818], [4.526, 6.742, 9.513], [1.296, 2.373, 4.154], [2.156, 7.298, 5.39], [4.199, 4.352, 1.138], [6.277, 3.287, 2.929], [3.484, 8.818, 3.255], [8.237, 2.872, 6.965]], "Sr": [[9.8, 5.465, 4.396], [0.037, 3.181, 1.301], [1.307, 6.233, 9.224], [7.103, 5.998, 1.101], [10.097, 9.767, 3.43]]}}, "structure_relaxed_by_dft": {"cubic_cell_side_angstrom": 10.524, "positions_angstrom": {"N": [[2.557, 3.158, 5.035], [9.823, 7.649, 0.394], [6.888, 3.22, 5.956], [1.792, 6.142, 4.301], [0.779, 0.904, 4.769], [4.449, 1.785, 6.665], [5.049, 2.741, 3.974], [6.431, 0.486, 5.069], [4.684, 4.986, 5.449], [3.476, 4.718, 2.642]], "O": [[5.621, 2.304, 9.159], [2.152, 1.971, 2.754], [7.709, 3.833, 9.973], [5.784, 7.79, 9.643], [10.307, 10.276, 7.051], [1.266, 6.07, 1.562], [0.832, 8.071, 5.986], [6.789, 4.698, 3.645], [3.093, 8.518, 4.812], [4.836, 5.826, 8.155], [8.692, 4.345, 7.521], [10.134, 7.886, 8.265], [0.227, 3.422, 3.619], [7.369, 1.277, 0.298], [3.178, 7.492, 9.553], [3.447, 1.141, 8.98], [5.685, 3.724, 1.478], [2.798, 6.589, 6.75], [3.051, 4.045, 7.489], [8.251, 6.28, 9.254], [4.05, 1.041, 1.14], [3.402, 7.419, 2.448], [3.323, 3.398, 0.135], [6.412, 8.19, 7.087], [7.533, 2.344, 2.662], [7.949, 8.945, 9.144], [1.55, 1.849, 7.177], [7.281, 6.107, 5.706], [10.002, 7.417, 3.113], [9.258, 5.317, 1.835], [4.902, 9.553, 3.156], [9.547, 0.956, 1.753], [6.812, 8.373, 4.397], [1.778, 1.178, 0.443], [8.827, 8.253, 6.017], [7.949, 1.906, 8.247], [10.279, 4.492, 9.643], [2.378, 9.825, 2.532], [7.366, 10.218, 2.577], [9.562, 2.204, 6.316], [4.691, 5.681, 0.272], [5.671, 10.285, 8.432]], "Si": [[6.346, 9.898, 3.881], [2.879, 2.632, 6.628], [9.025, 7.759, 9.503], [8.818, 4.733, 9.099], [7.289, 7.76, 5.81], [2.591, 0.747, 1.853], [6.427, 8.854, 8.569], [7.171, 2.312, 9.612], [0.303, 1.144, 6.325], [2.418, 6.12, 2.776], [4.879, 1.174, 8.21], [10.161, 8.692, 6.848], [3.229, 1.77, 10.421], [5.703, 1.91, 5.405], [10.173, 6.669, 1.704], [6.401, 4.77, 5.292], [3.818, 3.967, 4.223], [3.865, 5.361, 6.935], [7.971, 1.015, 1.801], [4.528, 6.74, 9.495], [1.303, 2.349, 4.118], [2.155, 7.302, 5.412], [4.216, 4.36, 1.128], [6.273, 3.271, 2.939], [3.491, 8.812, 3.266], [8.252, 2.864, 6.952]], "Sr": [[9.842, 5.389, 4.463], [0.022, 3.173, 1.245], [1.262, 6.365, 9.388], [7.114, 6.058, 1.172], [10.167, 9.751, 3.296]]}}, "run_times": ["a learned potential's quench at 7 K/ps in LAMMPS, 4 melts to a run, 4 runs (401 to 403 atoms): 2,801 to 2,922 s each on 4 vCPUs (Intel Xeon).", "a learned potential's quench of 6 small cells in LAMMPS (80 atoms): 290 s on 4 vCPUs (AMD EPYC).", "r²SCAN relaxation, 6 runs (80 to 85 atoms): 35 to 86 s each on 16 vCPUs (Intel Xeon).", "r²SCAN single point, 6 runs (80 to 85 atoms): 8 to 16 s each on 16 vCPUs (Intel Xeon).", "HSE06 single point, 6 runs (80 to 85 atoms): 19 to 34 s each on 16 vCPUs (Intel Xeon)."]}